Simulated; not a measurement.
{"formula": "Y2Pd8As", "space_group": "P4/mmm", "property": "Bader charges", "method": {"name": "r²SCAN, with Bader's analysis of the density", "program": "our DFT code", "known_error": "In our tests on over 100 crystals, our DFT code's and VASP's mean charges of an element differed by 0.01 e in the median, and by about 0.3 e at most, in perchlorates, where our DFT code's match a calculation with all the electrons."}, "notes": ["Sites are numbered by element in the order of the structure's list, and are given only where an element's atoms differ by 0.05 e or more.", "A Bader charge is not an oxidation state: in a salt it's usually smaller, and in an alloy it also counts how the atoms share the space.", "Our own script averages the atoms' charges, and gives any maximum of the density on a bond between two like atoms of a non-metal or metalloid to those atoms.", "Electrons between the atoms, as in an electride, count as an atom's unless the density has a maximum there."], "values": {"mean_charges_e": {"Y": 1.74, "Pd": -0.45, "As": 0.15}, "charges_of_unlike_sites_e": {"Pd1": -0.6, "Pd2": -0.58, "Pd3": -0.32}, "mean_basin_volumes_Å3": {"Y": 13.2, "Pd": 18.2, "As": 14.5}}, "structure": {"cell": {"a": 4.092, "c": 11.147}, "sites": [["Y", "2g", 0, 0, 0.3193], ["Pd", "2e", 0, 0.5, 0.5], ["Pd", "2h", 0.5, 0.5, 0.3175], ["Pd", "4i", 0, 0.5, 0.1311], ["As", "1c", 0.5, 0.5, 0]], "relaxed_in": "r²SCAN", "starting_structure": "a guess, made by putting other elements into another crystal's structure, and relaxing or resizing it with learned potentials"}, "ground_state": {"method": "r²SCAN", "program": "our DFT code", "energy_above_hull_meV_per_atom": 0, "magnetic_order": "none"}, "run_times": {"this_property": ["Our DFT code, r²SCAN single point with Bader charges (11 atoms, 432 k-points): 28 s on 4 vCPUs (AMD EPYC)."]}}